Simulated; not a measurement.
{"formula": "RaPbZrTiO6", "space_group": "P4mm", "property": "effective masses", "method": {"name": "r²SCAN without spin–orbit coupling or phonons, as the bare bands' conductivity masses, averaged over each edge's carriers at 300 K", "program": "The DFT code and BoltzTraP2 26.3.1", "known_error": "In our tests against HSE06 with spin–orbit coupling, r²SCAN's mean masses were 8% off for the electrons of 12 semiconductors and 13% off for the holes of nine, which were mostly too light."}, "notes": ["A carrier's mass is the harmonic mean over directions.", "The distance to the next band is the least at one k-point, among the states within 0.1 eV of the edge.", "Spin–orbit coupling on its heavy atoms can change the masses markedly.", "Values are capped at 50 mₑ. A heavier mass is only rough, and the interpolation's noise can make it far too light.", "The remaining notes are on the crystal's structure and ground state.", "Nearly all the compounds of Ra from which the hull is built are copies of like elements' compounds, so a missing competing phase is likelier than usual.", "The gap in r²SCAN is typically 20 to 30% too narrow, by our tests."], "values": {"electron_mass_mₑ": 0.91, "electron_masses_by_direction_mₑ": {"in the ab plane": 0.6, "along c": "over 50"}, "electron_density_of_states_mass_mₑ": 2.0, "effective_density_of_conduction_states_at_300_K_per_cm3": 7.1e+19, "conduction_bottom_at": "Γ", "distance_to_the_next_conduction_band_eV": 1.2, "hole_mass_mₑ": 1.8, "hole_masses_by_direction_mₑ": {"in the ab plane": 1.2, "along c": "over 50"}, "hole_density_of_states_mass_mₑ": 3.2, "effective_density_of_valence_states_at_300_K_per_cm3": 1.5e+20, "valence_top_at": "A", "distance_to_the_next_valence_band_eV": 0.71}, "structure": {"cell": {"a": 4.028, "c": 8.842}, "sites": [["Ra", "1a", 0, 0, 0], ["Pb", "1a", 0, 0, 0.4572], ["Zr", "1b", 0.5, 0.5, 0.7254], ["Ti", "1b", 0.5, 0.5, 0.2575], ["O", "1b", 0.5, 0.5, 0.0564], ["O", "1b", 0.5, 0.5, 0.5022], ["O", "2c", 0.5, 0, 0.2805], ["O", "2c", 0.5, 0, 0.7787]], "relaxed_in": "r²SCAN", "starting_structure": "a guess, made by putting other elements into another crystal's structure, with its cell estimated from like compounds, by learned potentials and a fit to DFT's volumes"}, "ground_state": {"method": "r²SCAN", "program": "dft", "energy_above_hull_meV_per_atom": 39, "magnetic_order": "none"}, "notes_on_the_results": {"notes": ["Electrons, whose edge lies at Γ: 0.60 mₑ in the ab plane and over 100000 along c, with a harmonic mean of 0.91. Their density-of-states mass, with all bands and valleys, is 2.01 mₑ. At the edge's own wavevector, the next band lies 1.35 eV higher. Among the states within 0.1 eV of the edge, that vertical distance falls to about 1.20 eV.", "Holes, whose edge lies at A: 1.20 mₑ in the ab plane and 60000 along c, with a harmonic mean of 1.80. Their density-of-states mass, with all bands and valleys, is 3.22 mₑ. At the edge's own wavevector, the next band lies 0.81 eV lower. Among the states within 0.1 eV of the edge, that vertical distance falls to about 0.71 eV."]}, "run_times": {"this_property": ["r²SCAN single point with band energies, 3 runs (10 atoms, 64 k-points): from 16 s (bands at 2 k-points) to 51 s (bands at 134 k-points) on 4 vCPUs (Intel Xeon), summing to 94 s.", "r²SCAN single point with band energies, 3 runs (10 atoms, 64 k-points): from 21 s to 25 s (both of those: bands at 320 k-points) on 16 vCPUs (Intel Xeon), summing to 68 s.", "BoltzTraP2, band interpolation and Boltzmann transport (10 atoms, 2 bands, 336 irreducible k-points): 4 s on 4 vCPUs (AMD EPYC).", "Together these used 25 vCPU-minutes."]}}